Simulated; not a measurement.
{"formula": "ScCmGe2O7", "space_group": "C2", "property": "effective masses", "method": {"name": "r²SCAN without spin–orbit coupling or phonons, as the bare bands' conductivity masses, averaged over each edge's carriers at 300 K", "program": "The DFT code and BoltzTraP2 26.3.1"}, "notes": ["A carrier's mass is the harmonic mean over directions.", "The distance to the next band is the least at one k-point, among the states within 0.1 eV of the edge.", "A density-of-states mass is that of one band with both spins which would hold as many carriers.", "The moments are held in their order, which a real crystal may have lost at 300 K. Another order, even of nearly the same energy, can halve or double a heavy mass.", "In reality an actinide's 5f bands are much changed by spin–orbit coupling and by correlation, which are left out, so the figures for any edge that is made of them are only a rough guide.", "Coordinates of k are in the reciprocal axes of the conventional cell.", "The remaining notes are on the crystal's structure and ground state.", "Nearly all the compounds of Cm from which the hull is built are copies of like elements' compounds, so a missing competing phase is likelier than usual.", "The gap in r²SCAN is typically 20 to 30% too narrow, by our tests.", "With spin–orbit coupling a gap in r²SCAN is usually too narrow, so it needn't be nearer the real one than the gap without.", "r²SCAN can choose the wrong magnetic order, or give one to a crystal that really has none."], "caution": "Some of these results are doubtful; see the notes after them.", "structure": {"cell": {"a": 6.968, "b": 8.861, "c": 4.869, "beta": 100.6}, "sites": [["Sc", "2a", 0, 0, 0], ["Cm", "2a", 0, 0.3992, 0], ["Ge", "4c", 0.2255, 0.6829, 0.4196], ["O", "2b", 0, 0.6165, 0.5], ["O", "4c", 0.109, 0.1903, 0.2668], ["O", "4c", 0.2056, 0.8489, 0.2233], ["O", "4c", 0.2282, 0.0303, 0.7868]], "relaxed_in": "r²SCAN", "starting_structure": "a guess, made by putting other elements into another crystal's structure, with its cell estimated from like compounds, by learned potentials and a fit to DFT's volumes"}, "values": {"electron_mass_mₑ": 0.43, "electron_masses_by_direction_mₑ": {"at 19° from [10−1]": 0.4, "along [101]": 0.45, "along b": 0.46}, "electron_density_of_states_mass_mₑ": 0.27, "effective_density_of_conduction_states_at_300_K_per_cm3": 3.5e+18, "conduction_bottom_at": "Γ", "distance_to_the_next_conduction_band_of_its_spin_eV": 1.2, "distance_to_the_conduction_bottom_of_the_other_spin_eV": 0.14, "hole_mass_mₑ": 5.8, "hole_masses_by_direction_mₑ": {"along b": 3.5, "at 14° from [101]": 5.4, "at 7° from [10−1]": 20}, "hole_density_of_states_mass_mₑ": 6.3, "effective_density_of_valence_states_at_300_K_per_cm3": 4e+20, "valence_top_at": "near k = (0.41, 0, −0.29)", "distance_to_the_next_valence_band_of_its_spin_eV": 0.04, "distance_to_the_valence_top_of_the_other_spin_eV": 0.96}, "ground_state": {"method": "r²SCAN", "program": "dft", "energy_above_hull_meV_per_atom": 5, "magnetic_order": "ferromagnetic", "kind_of_order_is_decided_in_this_method": false}, "notes_on_the_results": {"notes": ["The valence band comes within 0.02 eV of its top at Γ too.", "The remaining notes are on the crystal's structure and ground state.", "The magnetic order is undecided, since the lowest states are too close to rank with confidence.", "The gap depends on the order: in r²SCAN and on the same k-points, another state, with opposed spins and no net moment, has a gap that is 0.12 eV wider."], "on_the_method": {"known_error": "We have no test on magnets or on bands as narrow as its holes', whose masses depend strongly on the functional, and whose real carriers often hop as small polarons."}}, "run_times": {"this_property": ["r²SCAN single point with band energies, 6 runs (11 atoms, 288 k-points, spin-polarised): from 40 s to 90 s (both of those: bands at 320 k-points) on 16 vCPUs, summing to 6.7 min.", "BoltzTraP2, band interpolation and Boltzmann transport (11 atoms, 6 bands, 493 irreducible k-points): 10 s on 4 vCPUs (Intel Xeon).", "Together these used 1.8 vCPU-hours."]}}